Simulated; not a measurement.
{"material": "I4/mmm CaO₂(001) on P-43m Cu₃VS₄(100)", "family": "junctions of semiconductors and insulators", "design": {"substrate": "Cu3VS4", "film": "CaO2", "fit": 1}, "method": "One abrupt interface between two stoichiometric slabs in vacuum, at 0 K, with the film strained to the substrate. Indices are on the axes of each space group's standard setting. Each crystal was relaxed beforehand in r²SCAN+rVV10 in VASP. The learned potential PET-MAD ranked its faces and endings, and with D3 chose the arrangement, and but for magnetic metals and some other magnets set the film's thinning and inner displacements and each slab's far face, which DFT holds as they are. r²SCAN+rVV10 in our DFT code (PAW, 480 eV, dipole correction) relaxed up to 6 Å on each side of the interface, and the same atoms of each slab alone, for up to three pairs of endings. The values are those of the pair with the highest work of separation less the cost of its two cuts, which is the potential's less what the bare slabs gain in DFT. That pair's bare substrate is then looked up in a table, made once beforehand, of the slabs that this library's calculations relaxed for the same cut of that face. The lowest in the same cell and on the same k-mesh is taken, unless one on another mesh, or in a smaller cell that tiles this one, is clearly lower. Any with more paired anions is passed over. The table's slab is run as it stands, in this cell and on this k-mesh, and here it's 0.25 J/m² lower than the search's own. So the work of separation, the substrate's bare levels and the dipole are that slab's. The bare film is the search's own, and may not be its lowest. The film is then joined to that slab again, as it is wherever under 0.5 J/m² of work is left. On that build the new cell ends 0.19 J/m² above the first, so the first is reported, with none of its values from that build. The field that carries the joined cell's band edges to the interface is still fitted with the search's own slab. Band edges are those of the unstrained bulk crystals in HSE06, plus any spin–orbit shift, lined up by the atoms' potentials in each slab's middle, and followed to the interface along any field there. The spin–orbit shifts of Cu₃VS₄ are from r²SCAN in VASP.", "check_against_measurements": {"summary": "The valence offsets were compared with published measurements on 103 pairs, whatever face was measured, and the conduction offsets on 40, many of them derived from measured gaps. They were 0.91 and 0.93 eV off (root mean square). Half of the valence offsets were within 0.38 eV, but 19 missed by over 1 eV, and the worst by 3.9 eV. Sorted afterwards, those with a face that is said to be made neutral by a partly filled plane, or with a warning of a field, did no better than predicting no change, and those with a gap of over 6 eV were about 1.2 eV off. The work and the dipole are unchecked. About a fifth of the library was added after this comparison: most of its magnets, ordered alloys and semimetals, every crystal of over 24 atoms, and those with Pr, Nd or a noble gas.", "properties": {"valence offset": {"bar": "missed, with a mean error in a change of 0.92 eV, against a bar of 0.35 and 1.76 for predicting no change", "least_change_taken_as_resolved": "0.95 eV"}, "conduction offset": {"bar": "missed, with a mean error in a change of 0.70 eV, against a bar of 0.35 and 1.42 for predicting no change", "least_change_taken_as_resolved": "0.95 eV"}}}, "known_limit": "Our DFT code often warns that a k-mesh, which is shifted off Γ, lacks the crystal's symmetry. For 107 bulk crystals with that warning, the HSE06 gaps were within 0.1 eV of VASP's. Its effect on the slabs is untested.", "warnings": ["Nothing tests how far the two crystals would react in time, or whether this interface could be grown. Other faces, endings or oxygen contents can give very different values."], "caution": "Some of these results are doubtful; see the notes after them.", "substrate": {"formula": "Cu3VS4", "space_group": "P-43m", "lattice_lengths_A": [5.342, 5.342, 5.342], "face": "(100)", "cells_in_the_ending": 2, "outer_planes_before_relaxing": "Cu, S₄ at 1.4 Å, Cu₄V₂ at 2.7 Å", "on_the_relaxed_bare_face": "each element's outermost atom lies at a depth of 0.0 Å for S, 1.2 Å for Cu and 1.3 Å for V", "hse06_gap_eV": 2.0, "r2scan_rvv10_gap_without_spin_orbit_coupling_eV": 1.19, "spin_orbit_coupling_included": true, "bare_ionisation_energy_eV": 6.42, "bare_electron_affinity_eV": 4.42}, "film": {"formula": "CaO2", "space_group": "I4/mmm", "lattice_lengths_A": [3.273, 3.273, 6.634], "face": "(001)", "cells_in_the_ending": 1, "outer_planes_before_relaxing": "O, Ca at 0.8 Å, O at 1.5 Å", "on_the_relaxed_bare_face": "each element's outermost atom lies at a depth of 0.0 Å for O and 0.8 Å for Ca", "note": "The lattice lengths are the unstrained crystal's, and the bare levels the strained film's.", "hse06_gap_eV": 5.02, "r2scan_rvv10_gap_without_spin_orbit_coupling_eV": 3.51, "spin_orbit_coupling_included": false, "bare_ionisation_energy_eV": 6.6, "bare_electron_affinity_eV": 1.58}, "fit": "5 cells of CaO₂(001) on 2 of Cu₃VS₄(100), with [2-10] along [011], in 57.1 Å² and 170 atoms; the film is strained by +3.2% and +3.2% in the plane and −2.7% along its normal", "values": {"valence_offset_eV": -0.89, "conduction_offset_eV": 2.12, "work_of_separation_J_per_m2": 0.48, "shortest_distance_across_A": 1.85, "interface_dipole_eV": -0.72, "alignment": "straddling (type I), with the lower conduction edge in Cu₃VS₄ and the higher valence edge in Cu₃VS₄"}, "standard_errors": {}, "definitions": {"valence_offset_eV": "The film's valence edge less the substrate's.", "conduction_offset_eV": "The film's conduction edge less the substrate's.", "work_of_separation_J_per_m2": "The energy to part the interface into two relaxed slabs, with the film still strained.", "shortest_distance_across_A": "The shortest distance between an atom of the substrate and one of the film.", "interface_dipole_eV": "How far joining raises the film's levels against the substrate's, from where a common vacuum level puts them."}, "search": ["the learned potential PET-MAD, with D3's dispersion, relaxed 32 placings, and has a work of separation of 0.76 J/m² for this one, against its own bare slabs", "Cu₃VS₄(100) is made neutral by a partly filled outer plane, and ends, before relaxing and in 2 cells of its face, in Cu, S₄ at 1.4 Å, Cu₄V₂ at 2.7 Å", "CaO₂ ends, before relaxing and in one cell of its face, in O, Ca at 0.8 Å, O at 1.5 Å"], "other_endings": [], "bonding": "shortest distance across 1.85 Å (O–Cu, the film's atom first); contacts within 1.17 times their covalent radii and 0.7 Å of both atoms' shortest: O–Cu 1.8 per nm² at 1.85 Å, Ca–S 3.5 per nm² at 3.00–3.12 Å", "structure": {"cell_A": [[5.342, 5.342, 0.0], [-5.342, 5.342, 0.0], [0.0, 0.0, 60.48]], "symbols": "Cu S S S S Cu Cu V Cu Cu V S S S S Cu Cu S S S S Cu Cu V Cu Cu V S S S S Cu Cu S S S S Cu Cu V Cu Cu V S S S S Cu Cu S S S S Cu Cu V Cu Cu V S S S S Cu Cu S S S S Cu Cu V Cu Cu V S S S S Cu O Ca O O Ca O O Ca O O Ca O O Ca O O Ca O O Ca O O Ca O O Ca O O Ca O O Ca O O Ca O O Ca O O Ca O O Ca O O Ca O O Ca O O Ca O O Ca O O Ca O O Ca O O Ca O O Ca O O Ca O O Ca O O Ca O O Ca O O Ca O O Ca O O Ca O", "substrate_atoms": 80, "positions_from_the_learned_potential_A": [[2.66, 2.67, 7.53], [-1.38, 9.3, 8.69], [1.37, 1.37, 8.69], [-1.42, 3.92, 8.66], [1.41, 6.75, 8.67], [0.0, 7.97, 9.96], [2.63, 5.35, 9.96], [-2.67, 8.01, 10.01], [-0.01, 2.7, 9.96], [-2.64, 5.33, 9.96], [2.67, 8.01, 9.91], [1.4, 3.94, 11.25], [-1.41, 6.74, 11.26], [1.4, 9.28, 11.21], [3.94, 6.74, 11.21], [2.67, 2.67, 12.65], [-2.67, 2.67, 12.62], [3.95, 3.95, 14.03], [1.4, 1.4, 14.03], [-1.4, 3.95, 14.03], [1.4, 6.74, 14.03], [-0.0, 8.01, 15.31], [2.67, 5.34, 15.31], [2.67, 2.67, 15.31], [0.0, 2.67, 15.31], [-2.67, 5.34, 15.31], [-2.67, 2.67, 15.31], [1.4, 3.95, 16.58], [-1.4, 6.74, 16.58], [-3.95, 3.95, 16.58], [3.95, 6.74, 16.58], [2.67, 2.67, 17.98], [-2.67, 2.67, 17.98], [3.95, 3.95, 19.38], [1.4, 1.4, 19.38], [-1.4, 3.95, 19.38], [1.4, 6.74, 19.38], [-0.0, 8.01, 20.65], [2.67, 5.34, 20.65], [2.67, 2.67, 20.65], [0.0, 2.67, 20.65], [-2.67, 5.34, 20.65], [-2.67, 2.67, 20.65], [1.4, 3.95, 21.92], [-1.4, 6.74, 21.92], [-3.95, 3.95, 21.92], [3.95, 6.74, 21.92], [2.67, 2.67, 23.32], [-2.67, 2.67, 23.32], [3.95, 3.95, 24.72], [1.4, 1.4, 24.72], [-1.4, 3.95, 24.72], [1.4, 6.74, 24.72], [-0.0, 8.01, 25.99], [2.67, 5.34, 25.99], [2.67, 2.67, 25.99], [0.0, 2.67, 25.99], [-2.67, 5.34, 25.99], [-2.67, 2.67, 25.99], [1.4, 3.95, 27.27], [-1.4, 6.74, 27.27], [-3.95, 3.95, 27.27], [3.95, 6.74, 27.27], [2.68, 2.68, 28.67], [-2.67, 2.68, 28.66], [3.94, 3.95, 30.08], [-3.92, 6.74, 30.08], [-1.38, 3.94, 30.06], [1.4, 6.75, 30.06], [0.0, 8.02, 31.35], [2.64, 5.35, 31.35], [2.68, 2.68, 31.36], [0.02, 2.67, 31.34], [-2.62, 5.36, 31.35], [-2.66, 2.68, 31.32], [1.4, 3.93, 32.62], [-1.42, 6.8, 32.65], [-3.92, 3.96, 32.6], [-1.37, 1.37, 32.61], [-2.61, 2.64, 33.87], [0.12, 7.17, 52.95], [1.3, 5.14, 52.14], [0.31, 7.37, 51.47], [1.11, 5.19, 49.72], [0.26, 7.26, 48.99], [1.51, 5.09, 48.29], [0.44, 7.22, 46.56], [1.51, 5.09, 45.81], [0.44, 7.22, 45.07], [1.51, 5.09, 43.33], [0.44, 7.22, 42.59], [1.51, 5.09, 41.84], [0.44, 7.22, 40.11], [1.66, 4.96, 39.37], [0.79, 7.02, 38.68], [1.56, 5.26, 36.9], [0.32, 7.18, 36.36], [1.65, 4.93, 35.44], [3.33, 6.1, 52.95], [-0.84, 9.41, 52.14], [3.51, 6.3, 51.47], [-1.03, 9.46, 49.72], [3.46, 6.19, 48.99], [-0.63, 9.36, 48.29], [3.64, 6.16, 46.56], [-0.63, 9.36, 45.81], [3.64, 6.16, 45.07], [-0.63, 9.36, 43.33], [3.64, 6.16, 42.59], [-0.63, 9.36, 41.84], [3.64, 6.16, 40.11], [-0.52, 9.29, 39.42], [4.05, 6.04, 38.67], [-0.26, 9.41, 36.92], [3.7, 5.84, 36.28], [-0.8, 9.09, 35.57], [-0.95, 3.96, 52.95], [0.23, 1.94, 52.14], [-0.76, 4.16, 51.47], [0.04, 1.98, 49.72], [-0.81, 4.06, 48.99], [0.44, 1.88, 48.29], [-0.63, 4.02, 46.56], [0.44, 1.88, 45.81], [-0.63, 4.02, 45.07], [0.44, 1.88, 43.33], [-0.63, 4.02, 42.59], [0.44, 1.88, 41.84], [-0.63, 4.02, 40.11], [0.68, 1.8, 39.36], [-0.28, 3.76, 38.69], [1.08, 2.03, 36.75], [-0.3, 3.92, 36.35], [0.41, 1.64, 35.45], [2.26, 2.9, 52.95], [-1.91, 6.21, 52.14], [2.44, 3.1, 51.47], [-2.1, 6.26, 49.72], [2.4, 2.99, 48.99], [-1.7, 6.16, 48.29], [2.58, 2.95, 46.56], [-1.7, 6.16, 45.81], [2.58, 2.95, 45.07], [-1.7, 6.16, 43.33], [2.58, 2.95, 42.59], [-1.7, 6.16, 41.84], [2.58, 2.95, 40.11], [-1.55, 6.12, 39.41], [-2.46, 8.18, 38.65], [-1.48, 5.83, 36.97], [2.54, 2.72, 35.05], [-1.58, 6.0, 35.48], [-4.15, 5.03, 52.95], [-2.97, 3.0, 52.14], [-3.97, 5.23, 51.47], [2.18, 8.39, 49.72], [-4.01, 5.13, 48.99], [-2.77, 2.95, 48.29], [-3.83, 5.09, 46.56], [-2.77, 2.95, 45.81], [-3.83, 5.09, 45.07], [-2.77, 2.95, 43.33], [-3.83, 5.09, 42.59], [-2.77, 2.95, 41.84], [-3.83, 5.09, 40.11], [-2.58, 2.85, 39.36], [-3.48, 4.92, 38.68], [-2.27, 2.72, 36.82], [-3.61, 5.14, 36.38], [2.21, 8.33, 35.61]], "relaxed_positions_A": [[2.66, 2.67, 7.53], [-1.38, 9.3, 8.69], [1.37, 1.37, 8.69], [-1.42, 3.92, 8.66], [1.41, 6.75, 8.67], [0.0, 7.97, 9.96], [2.63, 5.35, 9.96], [-2.67, 8.01, 10.01], [-0.01, 2.7, 9.96], [-2.64, 5.33, 9.96], [2.67, 8.01, 9.91], [1.4, 3.94, 11.25], [-1.41, 6.74, 11.26], [1.4, 9.28, 11.21], [3.94, 6.74, 11.21], [2.67, 2.67, 12.65], [-2.67, 2.67, 12.62], [3.95, 3.95, 14.03], [1.4, 1.4, 14.03], [-1.4, 3.95, 14.03], [1.4, 6.74, 14.03], [0.0, 8.01, 15.31], [2.67, 5.34, 15.31], [2.67, 2.67, 15.31], [0.0, 2.67, 15.31], [-2.67, 5.34, 15.31], [-2.67, 2.67, 15.31], [1.4, 3.95, 16.58], [-1.4, 6.74, 16.58], [-3.95, 3.95, 16.58], [3.95, 6.74, 16.58], [2.67, 2.67, 17.98], [-2.67, 2.67, 17.98], [3.95, 3.95, 19.38], [1.4, 1.4, 19.38], [-1.4, 3.95, 19.38], [1.4, 6.74, 19.38], [0.0, 8.01, 20.65], [2.67, 5.34, 20.65], [2.67, 2.67, 20.65], [0.0, 2.67, 20.65], [-2.67, 5.34, 20.65], [-2.67, 2.67, 20.65], [1.4, 3.95, 21.92], [-1.4, 6.74, 21.92], [-3.95, 3.95, 21.92], [3.95, 6.74, 21.92], [2.67, 2.67, 23.32], [-2.67, 2.67, 23.32], [3.95, 3.95, 24.72], [1.4, 1.4, 24.72], [-1.4, 3.95, 24.72], [1.4, 6.74, 24.72], [0.0, 8.01, 25.99], [2.67, 5.34, 25.99], [2.67, 2.67, 25.99], [0.0, 2.67, 25.99], [-2.67, 5.34, 25.99], [-2.67, 2.67, 25.99], [1.4, 3.95, 27.27], [-1.4, 6.74, 27.27], [-3.95, 3.95, 27.27], [3.95, 6.74, 27.27], [2.68, 2.68, 28.67], [-2.67, 2.67, 28.65], [3.94, 3.96, 30.07], [-3.93, 6.73, 30.07], [-1.38, 3.94, 30.05], [1.4, 6.74, 30.05], [-0.0, 8.01, 31.34], [2.65, 5.34, 31.34], [2.68, 2.68, 31.36], [0.01, 2.67, 31.33], [-2.62, 5.36, 31.34], [-2.66, 2.67, 31.31], [1.4, 3.93, 32.61], [-1.41, 6.78, 32.63], [-3.93, 3.95, 32.59], [-1.38, 1.38, 32.61], [-2.62, 2.66, 33.85], [0.12, 7.17, 52.93], [1.3, 5.14, 52.13], [0.3, 7.37, 51.46], [1.11, 5.19, 49.71], [0.26, 7.27, 48.97], [1.51, 5.09, 48.28], [0.44, 7.23, 46.54], [1.5, 5.09, 45.8], [0.44, 7.23, 45.05], [1.5, 5.09, 43.32], [0.44, 7.23, 42.57], [1.51, 5.09, 41.82], [0.44, 7.23, 40.09], [1.66, 4.96, 39.35], [0.8, 7.03, 38.67], [1.55, 5.27, 36.9], [0.32, 7.19, 36.39], [1.65, 4.92, 35.44], [3.32, 6.1, 52.93], [-0.84, 9.42, 52.13], [3.51, 6.3, 51.46], [-1.03, 9.46, 49.71], [3.46, 6.2, 48.97], [-0.63, 9.36, 48.28], [3.64, 6.16, 46.54], [-0.63, 9.36, 45.8], [3.64, 6.16, 45.05], [-0.63, 9.36, 43.32], [3.64, 6.16, 42.57], [-0.63, 9.36, 41.82], [3.64, 6.16, 40.09], [-0.51, 9.29, 39.41], [4.05, 6.03, 38.66], [-0.24, 9.42, 36.93], [3.7, 5.85, 36.3], [-0.81, 9.09, 35.6], [-0.95, 3.97, 52.93], [0.23, 1.94, 52.13], [-0.76, 4.17, 51.46], [0.04, 1.99, 49.71], [-0.81, 4.06, 48.97], [0.44, 1.89, 48.28], [-0.63, 4.02, 46.54], [0.44, 1.89, 45.8], [-0.63, 4.02, 45.05], [0.44, 1.88, 43.32], [-0.63, 4.02, 42.57], [0.44, 1.89, 41.82], [-0.63, 4.02, 40.09], [0.67, 1.79, 39.35], [-0.29, 3.75, 38.68], [1.07, 2.03, 36.76], [-0.31, 3.92, 36.36], [0.41, 1.64, 35.46], [2.26, 2.9, 52.93], [-1.91, 6.21, 52.13], [2.44, 3.1, 51.46], [-2.1, 6.26, 49.71], [2.39, 2.99, 48.97], [-1.7, 6.16, 48.28], [2.57, 2.95, 46.54], [-1.7, 6.16, 45.8], [2.57, 2.95, 45.05], [-1.7, 6.16, 43.32], [2.57, 2.95, 42.57], [-1.7, 6.16, 41.82], [2.57, 2.95, 40.09], [-1.56, 6.12, 39.41], [-2.46, 8.17, 38.64], [-1.47, 5.83, 36.98], [2.53, 2.73, 35.11], [-1.57, 6.0, 35.49], [-4.15, 5.04, 52.93], [-2.98, 3.01, 52.13], [-3.97, 5.24, 51.46], [2.17, 8.4, 49.71], [-4.02, 5.13, 48.97], [-2.77, 2.95, 48.28], [-3.84, 5.09, 46.54], [-2.77, 2.95, 45.8], [-3.84, 5.09, 45.05], [-2.77, 2.95, 43.32], [-3.84, 5.09, 42.57], [-2.77, 2.95, 41.82], [-3.84, 5.09, 40.09], [-2.58, 2.85, 39.35], [-3.49, 4.9, 38.67], [-2.27, 2.73, 36.81], [-3.61, 5.14, 36.39], [2.22, 8.34, 35.6]], "largest_force_eV_per_A": 0.066}, "notes_on_the_results": {"warnings": ["Cu₃VS₄'s bare levels, and so the dipole, are those of its partly filled plane, and may be far from a real surface's. So may the line-up, where the crystals hardly bond.", "In the slab of CaO₂, the elements' potentials have shifted from the bulk's by amounts that differ by 0.37 eV, and their mean places its edges.", "Alone, the slab of Cu₃VS₄ has rearranged, moving an atom of Cu by 3.8 Å. Its bare levels are that slab's, and the work is measured against it.", "The comparison with measurements had each search's own bare slabs and joined cell, so it doesn't test a work that is found this way.", "The comparison with measurements had no search of the whole zone, and took every spin–orbit shift from r²SCAN, so it doesn't test how the edges of CaO₂ are found here."]}, "run_times": ["structure search with the learned potential PET-MAD and D3 (170 atoms): 544 s on 16 vCPUs (AMD EPYC).", "r²SCAN+rVV10 potentials and edges of a bulk crystal in our DFT code, 2 runs (3 to 8 atoms): 4 to 8 s each on 16 vCPUs (AMD EPYC).", "HSE06 band edges of a bulk crystal in our DFT code, 2 runs (3 to 8 atoms): 6 to 13 s each on 16 vCPUs (AMD EPYC).", "r²SCAN+rVV10 relaxation of a slab in our DFT code, 3 runs (80 to 170 atoms): 80 to 610 s each on 16 vCPUs (AMD EPYC, Intel Xeon).", "r²SCAN+rVV10 single point of a slab in our DFT code, 3 runs (80 to 170 atoms): 56 to 388 s each on 16 vCPUs (AMD EPYC).", "r²SCAN+rVV10 single point of the table's slab in our DFT code (80 atoms): 148 s on 16 vCPUs (Intel Xeon).", "r²SCAN+rVV10 single point of a slab in our DFT code, 2 runs (170 atoms): 166 to 190 s each on 32 vCPUs (Intel Xeon).", "r²SCAN+rVV10 single point of a slab in our DFT code (80 atoms): 153 s on 16 vCPUs (Intel Xeon).", "r²SCAN+rVV10 single point of a slab in our DFT code (90 atoms): 122 s on 8 vCPUs (Intel Xeon).", "potentials and band edges of a bulk crystal in our DFT code, in r²SCAN+rVV10, 2 runs (3 to 8 atoms): 4 to 7 s each on 16 vCPUs (Intel Xeon).", "search of a film's placings with the learned potential PET-MAD and D3 (170 atoms): 90 s on 16 vCPUs (AMD EPYC).", "r²SCAN+rVV10 relaxation of a slab in our DFT code (170 atoms): 339 s on 16 vCPUs (Intel Xeon).", "HSE06 band edges of Cu₃VS₄, at listed points and over the zone, in our DFT code (8 atoms): 15 s on 16 vCPUs (Intel Xeon).", "HSE06 band edges of CaO₂, at listed points and over the zone, in our DFT code (3 atoms): 11 s on 16 vCPUs (AMD EPYC)."]}